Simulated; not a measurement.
{"formula": "Ba2PuS6", "space_group": "P4_2/nmc", "property": "effective masses", "method": {"name": "r²SCAN+rVV10 without spin–orbit coupling or phonons, as the bare bands' conductivity masses, averaged over each edge's carriers at 300 K", "program": "The DFT code and BoltzTraP2 26.3.1", "known_error": "We have no test on magnets or on bands as narrow as its electrons', whose masses depend strongly on the functional, and whose real carriers often hop as small polarons."}, "notes": ["A carrier's mass is the harmonic mean over directions.", "The distance to the next band is the least at one k-point, among the states within 0.1 eV of the edge.", "The masses are averaged over magnetic domains.", "The moments are held in their order, which a real crystal may have lost at 300 K. Another order, even of nearly the same energy, can halve or double a heavy mass.", "Values are capped at 50 mₑ. A heavier mass is only rough, and the interpolation's noise can make it far too light.", "In reality an actinide's 5f bands are much changed by spin–orbit coupling and by correlation, which are left out, so the figures for any edge that is made of them are only a rough guide.", "The remaining notes are on the crystal's structure and ground state.", "A partly filled 5f shell has several states in r²SCAN, and a calculation can end in one that is up to 0.1 eV per atom above the lowest, with another gap and another ranking of the magnetic orders.", "r²SCAN puts the filled 5f levels of plutonium too high and the empty ones too low, so the real gap may be much wider than r²SCAN's.", "With spin–orbit coupling a gap in r²SCAN+rVV10 is usually too narrow, so it needn't be nearer the real one than the gap without.", "r²SCAN+rVV10 can choose the wrong magnetic order, or give one to a crystal that really has none."], "caution": "Some of these results are doubtful; see the notes after them.", "values": {"electron_mass_mₑ": "over 50", "electron_masses_by_direction_mₑ": {"in the ab plane": "over 50", "along c": "over 50"}, "electron_density_of_states_mass_mₑ": 21, "effective_density_of_conduction_states_at_300_K_per_cm3": 2.4e+21, "distance_to_the_next_conduction_band_of_its_spin_eV": 0.0, "hole_mass_mₑ": 1.6, "hole_masses_by_direction_mₑ": {"in the ab plane": 1.1, "along c": 40}, "hole_density_of_states_mass_mₑ": 4.0, "effective_density_of_valence_states_at_300_K_per_cm3": 2e+20, "distance_to_the_next_valence_band_of_its_spin_eV": 0.0}, "structure": {"origin_choice": 2, "cell": {"a": 5.425, "c": 15.689}, "sites": [["Ba", "4c", 0.75, 0.25, 0.1171], ["Pu", "2a", 0.75, 0.25, 0.75], ["S", "4d", 0.25, 0.25, 0.2286], ["S", "8g", 0.25, 0.5594, 0.4166]], "relaxed_in": "r²SCAN+rVV10", "starting_structure": "a guess, made by putting other elements into another crystal's structure, and relaxing or resizing it with learned potentials"}, "ground_state": {"method": "r²SCAN+rVV10", "program": "dft", "energy_above_hull_meV_per_atom": 0, "magnetic_order": "antiferromagnetic"}, "notes_on_the_results": {"notes": ["Electrons: 230 mₑ in the ab plane and 130 along c, with a harmonic mean of 180. Their density-of-states mass, with all bands and valleys, is 21.1 mₑ. At the edge's own wavevector, the next band of its spin lies 0.03 eV higher. Among the states within 0.1 eV of the edge, that vertical distance falls to zero.", "The gap of these bands, 0.73 eV, is well under HSE06's, 1.54, so their edges may be other states than the real ones, or have other shapes.", "The magnetic cell is twice as large as the crystal's primitive cell. That folds the bands, so the next band can be the same one, brought from another wavevector.", "A check of the slopes at some points suggests that the interpolation makes the electrons about 8% too light.", "The remaining notes are on the crystal's structure and ground state.", "The ground state's moments on plutonium are the spins alone, without the orbital moments that spin–orbit coupling brings. The real moments on plutonium, and their order, may be quite different, or they may vanish.", "In its magnetic order, a distortion strains the crystal by up to 0.7% and shifts atoms by up to 0.03 Å, which is averaged out in the structure that is given.", "The ground state's band edges weren't searched for again with spin–orbit coupling, so its gap with that may be too wide."]}, "run_times": {"this_property": ["r²SCAN+rVV10 single point with band energies, 9 runs (36 atoms, 48 k-points, spin-polarised): from 90 s (bands at 2 k-points) to 6.4 min (bands at 256 k-points) on 16 vCPUs, summing to 39 min.", "BoltzTraP2, band interpolation and Boltzmann transport (36 atoms, 32 bands, 610 irreducible k-points): 14 s on 4 vCPUs (AMD EPYC).", "Together these used 10 vCPU-hours."]}}